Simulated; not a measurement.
{"series": "Ordered monolayers: R = 11-hydroxyundecyl; bare rutile TiO₂(110); 2.61 molecules per nm²", "what_changes": "the head", "about": "These values are gathered from the members' own records, and the series may have further members that aren't given here. A pair of members is compared in the methods that have both. The methods disagree on it if two put it in opposite orders, each by more than any stated margin, and it's otherwise too close to tell if one is within that margin. Signs are counted likewise. A percentage is null where the mean size is within the margin. Agreement between methods doesn't show that they're right.", "quantities": [{"quantity": "the energy of the equation, per molecule, in eV", "methods_and_checks": ["Plane-wave PAW DFT in VASP 6.6.1, at 0 K with no vibrations. rev-vdW-DF2 relaxed the structures, and r²SCAN+rVV10, optB88-vdW and BEEF-vdW are single points on those. These calculations missed our marks against measured monolayers, as their changes of work function are off by 69 to 87%, mostly too negative, and their energies are unchecked. A second, harder search of 55 random layers found a packing over 0.1 eV lower for 3 of them, by up to 0.3 eV (16%). It moved their changes of work function, which depend strongly on the packing, by about 0.14 eV (12%) on average, and by up to 1.6 eV."], "members": [{"member": "R–COOH → RCOO* + H*", "rev-vdW-DF2": -2.57, "r²SCAN+rVV10": -2.83, "optB88-vdW": -3.06, "BEEF-vdW": -1.98}, {"member": "R–PO(OH)₂ → RPO₃H* + H*", "rev-vdW-DF2": -3.45, "r²SCAN+rVV10": -3.75, "optB88-vdW": -3.98, "BEEF-vdW": -2.68}, {"member": "R–SH → RS* + H*", "rev-vdW-DF2": -1.75, "r²SCAN+rVV10": -1.9, "optB88-vdW": -2.2, "BEEF-vdW": -1.13}], "agreement": {"margin": 0.1, "all methods": {"on_each_member's_sign": {"agree": 3, "disagree": 0}, "on_each_pair's_order": {"agree": 3, "disagree": 0}}, "r²SCAN+rVV10 against rev-vdW-DF2": {"on_each_member's_sign": {"agree": 3, "disagree": 0}, "on_each_pair's_order": {"agree": 3, "disagree": 0}, "mean_difference": -0.237, "mean_absolute_difference_as_percent_of_the_mean_size": 9.1, "mean_absolute_difference_in_changes_between_members_as_percent_of_their_mean_size": 8.8}, "optB88-vdW against rev-vdW-DF2": {"on_each_member's_sign": {"agree": 3, "disagree": 0}, "on_each_pair's_order": {"agree": 3, "disagree": 0}, "mean_difference": -0.49, "mean_absolute_difference_as_percent_of_the_mean_size": 18.9, "mean_absolute_difference_in_changes_between_members_as_percent_of_their_mean_size": 4.7}, "BEEF-vdW against rev-vdW-DF2": {"on_each_member's_sign": {"agree": 3, "disagree": 0}, "on_each_pair's_order": {"agree": 3, "disagree": 0}, "mean_difference": 0.66, "mean_absolute_difference_as_percent_of_the_mean_size": 25.5, "mean_absolute_difference_in_changes_between_members_as_percent_of_their_mean_size": 10.6}}}, {"quantity": "the change of work function, in eV", "methods_and_checks": ["Plane-wave PAW DFT in VASP 6.6.1, at 0 K with no vibrations. rev-vdW-DF2 relaxed the structures, and r²SCAN+rVV10, optB88-vdW and BEEF-vdW are single points on those. These calculations missed our marks against measured monolayers, as their changes of work function are off by 69 to 87%, mostly too negative, and their energies are unchecked. A second, harder search of 55 random layers found a packing over 0.1 eV lower for 3 of them, by up to 0.3 eV (16%). It moved their changes of work function, which depend strongly on the packing, by about 0.14 eV (12%) on average, and by up to 1.6 eV."], "members": [{"member": "R–COOH → RCOO* + H*", "rev-vdW-DF2": -1.22, "r²SCAN+rVV10": -1.26, "optB88-vdW": -1.21, "BEEF-vdW": -1.12}, {"member": "R–PO(OH)₂ → RPO₃H* + H*", "rev-vdW-DF2": -0.43, "r²SCAN+rVV10": -0.42, "optB88-vdW": -0.42, "BEEF-vdW": -0.36}, {"member": "R–SH → RS* + H*", "rev-vdW-DF2": -1.36, "r²SCAN+rVV10": -1.31, "optB88-vdW": -1.36, "BEEF-vdW": -1.28}], "agreement": {"margin": 0.3, "all methods": {"on_each_member's_sign": {"agree": 3, "disagree": 0}, "on_each_pair's_order": {"agree": 2, "disagree": 0, "too_close_to_tell": 1}}, "r²SCAN+rVV10 against rev-vdW-DF2": {"on_each_member's_sign": {"agree": 3, "disagree": 0}, "on_each_pair's_order": {"agree": 2, "disagree": 0, "too_close_to_tell": 1}, "mean_difference": 0.00667, "mean_absolute_difference_as_percent_of_the_mean_size": 3.3, "mean_absolute_difference_in_changes_between_members_as_percent_of_their_mean_size": 9.7}, "optB88-vdW against rev-vdW-DF2": {"on_each_member's_sign": {"agree": 3, "disagree": 0}, "on_each_pair's_order": {"agree": 2, "disagree": 0, "too_close_to_tell": 1}, "mean_difference": 0.00667, "mean_absolute_difference_as_percent_of_the_mean_size": 0.7, "mean_absolute_difference_in_changes_between_members_as_percent_of_their_mean_size": 1.1}, "BEEF-vdW against rev-vdW-DF2": {"on_each_member's_sign": {"agree": 3, "disagree": 0}, "on_each_pair's_order": {"agree": 2, "disagree": 0, "too_close_to_tell": 1}, "mean_difference": 0.0833, "mean_absolute_difference_as_percent_of_the_mean_size": 8.3, "mean_absolute_difference_in_changes_between_members_as_percent_of_their_mean_size": 3.2}}}]}